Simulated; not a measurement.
{"property": "segregation of a dopant, solute or vacancy to a planar fault", "host": "C", "host_structure": "diamond-cubic", "fault": "intrinsic stacking fault on (1 1 1)", "guest": "Zr on a site of C, neutral", "series": ["Guests on sites of C at the intrinsic stacking fault on (1 1 1) in diamond-cubic C"], "definition": "A segregation energy is that of the cell with the guest at a site, less that with it at the reference, 10.6 Å from the fault's middle. A negative one means that the fault binds the guest. The record is for this charge alone, which needn't be the stable one.", "method": "r²SCAN in VASP 6.6.1, with plane waves and PAW, in a fixed periodic cell of 264 sites, in which the faults lie 23 Å apart and the guest 8.7 Å from its images. The learned potential PET-MAD, which knows no charge, relaxed 24 starts, with the guest or its neighbours pushed off each site. r²SCAN relaxed every atom, from each ideal site and from a form off it, and from six pushes of the guest or a neighbour, shaken and without symmetry. It took the PAW files C and Zr_sv, and our own optimiser moved the atoms. Any Bader charges are critic2's, on VASP's grid, and any moments are within the PAW spheres. The plane waves had a cutoff of 500 eV, with Gaussian smearing of 0.01 eV, and energies are taken to zero width. The k-mesh was 3×3×1, shifted off Γ. Each final structure was run with and without spin, unless it had closed shells and a gap of over 0.4 eV, and the lower state kept. HSE06 and PBEsol repeated the main sites as single points on r²SCAN's structures, at 500 and 500 eV. The structures were scaled by 0.998 for PBEsol, which brings the pure host to that functional's own volume. HSE06 began from r²SCAN's spin, at the one k-point (¼, ¼, ¼) and with a coarser grid for the orbitals, and its energies add r²SCAN's change from those to its own mesh and grid. There is no spin–orbit coupling, and no vibration or temperature. Neighbours are listed out to 1.88 Å, or to 1.22 times the nearest one's distance if that is more. The clean fault's and the perfect crystal's values are from smaller cells, with their own meshes and cutoffs.", "known_errors": "No segregation energy has been checked against a measurement. Wider or longer cells moved ten guests' energies by 0.003 eV (3%) on average, and at most by 0.019. A search with about three times the starts, and harder shakes, changed one of 32 cases drawn at random by over 0.01 eV: an interstitial H, by 0.08. None of those guests had a lone pair. Any checks and tests that are quoted were made in another program, our DFT code, on like cells. On 33 cases in semiconductors, the two programs' segregation energies differed on average by 0.005 eV (2%) in r²SCAN and 0.004 (2%) in HSE06, and at most by 0.04 of 1.5 eV.", "doubts": ["Some of these results are doubtful; see the notes after them."], "segregation_energy_on_the_site_nearest_the_fault's_middle_eV": {"r2SCAN": -0.953, "HSE06": -0.889, "PBEsol": -0.779}, "relaxation_volume_at_the_reference_from_the_cell's_pressure_r2SCAN_ang3": 16.3, "clean_fault_r2SCAN": {"energy_mJ_per_m2": 287, "expansion_along_the_normal_ang": 0.058, "volume_for_each_site_ang3": 5.66}, "perfect_crystal_r2SCAN": {"space_group": "Fd-3m (227)", "unstrained_cell_to_which_the_indices_refer": {"a_ang": 3.561, "b_ang": 3.561, "c_ang": 3.561, "alpha": 90.0, "beta": 90.0, "gamma": 90.0}, "bulk_modulus_at_fixed_shape_and_sites_GPa": 452, "unstrained_gap_on_its_own_denser_mesh_eV": 4.36}, "structures_r2SCAN": {"about": "The atoms are those nearest the guest, in Å from it, with z along the fault's normal.", "cell_ang": [[7.554, -4.361, 0.0], [0.0, 8.722, 0.0], [0.0, 0.0, 22.672]], "at_a_height_of_-0.26_ang": ["Zr 0.000 0.000 0.000", "C 0.000 -0.001 -1.930", "C 1.578 0.911 0.683", "C 0.000 -1.822 0.682", "C -1.578 0.911 0.683", "C -1.316 2.225 0.031", "C 1.317 2.225 0.031", "C 2.585 0.027 0.031", "C -1.269 -2.253 0.031", "C 1.269 -2.253 0.031", "C -2.585 0.027 0.031", "C 0.000 0.000 2.598", "C 1.279 0.738 -2.155", "C -1.280 0.738 -2.156", "C 0.000 -1.478 -2.156", "C 1.329 0.767 2.140", "C 0.000 -1.535 2.140", "C -1.329 0.767 2.141"], "at_the_reference": ["Zr 0.000 0.000 0.000", "C 1.186 1.188 -0.861", "C -0.436 -1.621 -0.860", "C -0.449 0.259 1.820", "C -1.720 0.993 -0.718", "C 2.227 0.264 -0.200", "C 0.885 -2.060 -0.200", "C 0.875 -0.505 2.018", "C 2.143 0.243 1.403", "C 0.861 -1.977 1.403", "C 2.152 -1.243 -0.704", "C 0.948 2.467 -0.184", "C -1.663 -2.055 -0.184", "C -1.678 -0.517 2.009", "C -0.391 1.711 2.009", "C -0.374 -1.319 -2.297", "C 0.956 0.983 -2.297"]}, "notes_on_the_results": {"doubts": ["The lowest form found isn't the same at every site, so a lower one may have been missed at some."]}, "run_times": ["r²SCAN relaxation of the perfect crystal, in VASP (2 atoms): 87 s on 16 vCPUs (AMD EPYC).", "r²SCAN relaxation of a fault, with single points of it and of the perfect crystal, in VASP (22 atoms): 213 s on 32 vCPUs (AMD EPYC).", "a search of a guest's sites and forms on the learned potential PET-MAD (264 atoms): 434 s on 16 vCPUs (AMD EPYC).", "r²SCAN runs of the wide cell without a guest, in VASP, 2 runs (264 atoms): 725 to 15,160 s each on 32 vCPUs (AMD EPYC).", "r²SCAN relaxation and single point of a guest at one site, in VASP, 48 runs (264 atoms): 6,236 to 19,128 s each on 32 vCPUs (AMD EPYC, Intel Xeon).", "HSE06 single points on r²SCAN's structures, in VASP, 3 runs (264 atoms): 1,516 to 1,930 s each on 32 vCPUs (AMD EPYC).", "PBEsol search for the perfect crystal's volume, in VASP (2 atoms): 15 s on 16 vCPUs (AMD EPYC).", "PBEsol single points on r²SCAN's structures, in VASP, 3 runs (264 atoms): 471 to 1,827 s each on 32 vCPUs (AMD EPYC)."]}